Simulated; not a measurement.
{"material": "Pa-3 SrN₂O₆(110) on C2/m Zn₂V₂O₇(021)", "family": "junctions of semiconductors and insulators", "design": {"substrate": "Zn2V2O7", "film": "SrN2O6", "fit": 1}, "method": "One abrupt interface between two stoichiometric slabs in vacuum, at 0 K, with the film strained to the substrate. Indices are on the axes of each space group's standard setting. Each crystal was relaxed beforehand in r²SCAN+rVV10 in VASP. The learned potential PET-MAD ranked its faces and endings, and with D3 chose the arrangement, and but for magnetic metals and some other magnets set the film's thinning and inner displacements and each slab's far face, which DFT holds as they are. r²SCAN+rVV10 in our DFT code (PAW, 480 eV, dipole correction) relaxed up to 6 Å on each side of the interface, and the same atoms of each slab alone, for up to three pairs of endings. The values are those of the pair with the highest work of separation less the cost of its two cuts, which is the potential's less what the bare slabs gain in DFT. Band edges are those of the unstrained bulk crystals in HSE06, plus any spin–orbit shift from r²SCAN in VASP, lined up by the atoms' potentials in each slab's middle, and followed to the interface along any field there.", "check_against_measurements": {"summary": "The valence offsets were compared with published measurements on 103 pairs, whatever face was measured, and the conduction offsets on 40, many of them derived from measured gaps. They were 0.91 and 0.93 eV off (root mean square). Half of the valence offsets were within 0.38 eV, but 19 missed by over 1 eV, and the worst by 3.9 eV. Sorted afterwards, those with a face that is said to be made neutral by a partly filled plane, or with a warning of a field, did no better than predicting no change, and those with a gap of over 6 eV were about 1.2 eV off. The work and the dipole are unchecked. About a fifth of the library was added after this comparison: most of its magnets, ordered alloys and semimetals, every crystal of over 24 atoms, and those with Pr, Nd or a noble gas.", "properties": {"valence offset": {"bar": "missed, with a mean error in a change of 0.92 eV, against a bar of 0.35 and 1.76 for predicting no change", "least_change_taken_as_resolved": "0.95 eV"}, "conduction offset": {"bar": "missed, with a mean error in a change of 0.70 eV, against a bar of 0.35 and 1.42 for predicting no change", "least_change_taken_as_resolved": "0.95 eV"}}}, "warnings": ["Only those faces of SrN₂O₆ that have small cells were tried, so it may have one of lower energy.", "Nothing tests how far the two crystals would react in time, or whether this interface could be grown. Other faces, endings or oxygen contents can give very different values."], "caution": "Some of these results are doubtful; see the notes after them.", "substrate": {"formula": "Zn2V2O7", "space_group": "C2/m", "lattice_lengths_A": [6.448, 8.465, 4.968], "face": "(021)", "cells_in_the_ending": 1, "outer_planes_before_relaxing": "O, O at 1.3 Å, ZnVO at 1.7 Å, O₂ at 2.1 Å", "on_the_relaxed_bare_face": "each element's outermost atom lies at a depth of 0.0 Å for O, 1.5 Å for V and 1.8 Å for Zn", "hse06_gap_eV": 3.45, "r2scan_rvv10_gap_without_spin_orbit_coupling_eV": 2.27, "spin_orbit_coupling_included": true, "bare_ionisation_energy_eV": 8.82, "bare_electron_affinity_eV": 5.37}, "film": {"formula": "SrN2O6", "space_group": "Pa-3", "lattice_lengths_A": [7.684, 7.684, 7.684], "face": "(110)", "cells_in_the_ending": 1, "outer_planes_before_relaxing": "O₃, NO at 0.4 Å, Sr₂N₂O₂ at 1.4 Å, O₂ at 1.6 Å", "on_the_relaxed_bare_face": "each element's outermost atom lies at a depth of 0.0 Å for O, 0.6 Å for N and 2.2 Å for Sr", "note": "The lattice lengths are the unstrained crystal's, and the bare levels the strained film's.", "hse06_gap_eV": 5.78, "r2scan_rvv10_gap_without_spin_orbit_coupling_eV": 4.31, "spin_orbit_coupling_included": true, "bare_ionisation_energy_eV": 9.26, "bare_electron_affinity_eV": 3.48}, "fit": "1 cell of SrN₂O₆(110) on 2 of Zn₂V₂O₇(021), with [001] along [11-2], in 82.7 Å² and 258 atoms; the film is strained by +2.4% and −3.3% in the plane and +0.2% along its normal", "values": {"valence_offset_eV": -1.25, "conduction_offset_eV": 1.08, "work_of_separation_J_per_m2": 0.56, "shortest_distance_across_A": 2.09, "interface_dipole_eV": -0.81, "alignment": "straddling (type I), with the lower conduction edge in Zn₂V₂O₇ and the higher valence edge in Zn₂V₂O₇"}, "standard_errors": {}, "definitions": {"valence_offset_eV": "The film's valence edge less the substrate's.", "conduction_offset_eV": "The film's conduction edge less the substrate's.", "work_of_separation_J_per_m2": "The energy to part the interface into two relaxed slabs, with the film still strained.", "shortest_distance_across_A": "The shortest distance between an atom of the substrate and one of the film.", "interface_dipole_eV": "How far joining raises the film's levels against the substrate's, from where a common vacuum level puts them."}, "search": ["the learned potential PET-MAD, with D3's dispersion, relaxed 32 placings, and has a work of separation of 0.53 J/m² for this one", "Zn₂V₂O₇ ends, before relaxing and in one cell of its face, in O, O at 1.3 Å, ZnVO at 1.7 Å, O₂ at 2.1 Å", "SrN₂O₆ ends, before relaxing and in one cell of its face, in O₃, NO at 0.4 Å, Sr₂N₂O₂ at 1.4 Å, O₂ at 1.6 Å"], "other_endings": [], "bonding": "shortest distance across 2.09 Å (O–Zn, the film's atom first); contacts within 1.17 times their covalent radii and 0.7 Å of both atoms' shortest: O–Zn 2.4 per nm² at 2.09–2.11 Å, Sr–O 2.4 per nm² at 2.52–2.66 Å", "structure": {"cell_A": [[4.427, 6.414, 0.0], [-8.47, 6.414, 0.0], [0.0, 0.0, 53.76]], "symbols": "O O Zn V O O O V Zn O O O O Zn V O O O V Zn O O O O Zn V O O O V Zn O O O O Zn V O O O V Zn O O O O Zn V O O O V Zn O O O O Zn V O O O V Zn O O O O Zn V O O O V Zn O O O O Zn V O O O V Zn O O O O Zn V O O O V Zn O O O O Zn V O O O V Zn O O O O Zn V O O O V Zn O O O O Zn V O O O V Zn O O O O O O N O O Sr Sr N N O O N O O O O O O O O N O O Sr Sr N N O O N O O O O O O O O N O O Sr Sr N N O O N O O O O O O O O N O O Sr Sr N N O O N O O O O O O O O N O O Sr Sr N N O O N O O O O O O O O N O O Sr Sr N N O O N O O O O O O O O N O O Sr Sr N N O O N O O O O", "substrate_atoms": 132, "positions_from_the_learned_potential_A": [[3.03, 5.71, 7.02], [0.9, 4.73, 8.41], [1.15, 2.75, 8.83], [2.86, 5.23, 8.5], [-6.79, 7.35, 8.46], [-1.8, 5.16, 9.06], [-5.51, 9.8, 8.78], [-0.27, 5.83, 9.16], [-4.27, 8.54, 9.38], [-4.04, 6.63, 9.53], [-0.4, 2.64, 9.98], [0.05, 5.94, 10.86], [-4.5, 8.53, 11.44], [-4.51, 6.42, 11.54], [-0.27, 2.53, 11.73], [3.25, 4.93, 11.92], [1.44, 2.94, 11.9], [-2.33, 7.39, 12.3], [-5.39, 9.72, 12.37], [-1.15, 5.78, 12.44], [-0.96, 3.75, 12.77], [-5.63, 6.46, 13.23], [-5.25, 9.47, 14.04], [-1.35, 5.76, 14.51], [-3.22, 10.13, 14.82], [0.94, 6.2, 14.91], [-0.0, 2.15, 15.08], [-3.83, 6.57, 15.23], [0.82, 4.57, 15.37], [-0.13, 0.52, 15.55], [2.02, 3.01, 15.63], [-6.3, 7.38, 15.94], [-4.43, 10.08, 16.41], [-0.0, 0.26, 17.22], [1.87, 2.96, 17.7], [-6.45, 7.33, 18.01], [-4.3, 9.82, 18.09], [1.2, 5.77, 18.26], [-0.6, 3.77, 18.41], [-4.43, 8.19, 18.55], [1.08, 4.14, 18.73], [-3.22, 6.63, 18.81], [-5.09, 11.0, 19.12], [-7.65, 7.28, 19.59], [1.2, 3.89, 20.4], [-3.49, 6.58, 20.84], [-5.3, 10.99, 21.19], [-7.56, 6.97, 21.26], [-4.29, 9.29, 21.35], [-5.91, 7.22, 21.73], [-1.21, 5.48, 21.71], [-4.22, 7.74, 21.9], [-0.01, 3.89, 22.01], [0.15, 1.79, 22.25], [1.86, 4.54, 22.7], [-4.06, 7.62, 23.63], [-0.46, 3.76, 24.06], [0.02, 1.85, 24.3], [2.2, 4.35, 24.36], [-7.48, 6.72, 24.88], [-4.64, 11.15, 24.55], [-6.54, 9.15, 24.9], [-0.85, 5.17, 25.0], [-5.55, 7.45, 24.91], [1.27, 5.47, 25.25], [-0.88, 4.92, 26.6], [-3.42, 5.71, 7.02], [-5.55, 4.73, 8.41], [-0.87, 9.17, 8.83], [-3.59, 5.23, 8.5], [-0.34, 7.35, 8.46], [-3.82, 11.57, 9.06], [-3.49, 3.38, 8.78], [-6.72, 5.83, 9.16], [-2.25, 2.13, 9.38], [2.41, 6.63, 9.53], [-2.42, 9.06, 9.98], [-6.4, 5.94, 10.86], [-2.48, 2.12, 11.44], [1.94, 6.42, 11.54], [-2.29, 8.94, 11.73], [-3.2, 4.93, 11.92], [-0.58, 9.36, 11.9], [-0.31, 0.97, 12.3], [-3.37, 3.3, 12.37], [-7.6, 5.78, 12.44], [-2.98, 10.16, 12.77], [0.82, 6.46, 13.23], [-3.22, 3.06, 14.04], [-3.38, 12.17, 14.51], [-1.2, 3.71, 14.82], [-5.5, 6.2, 14.91], [-2.02, 8.56, 15.08], [2.62, 6.57, 15.23], [-5.63, 4.57, 15.37], [-2.15, 6.93, 15.55], [-0.0, 9.42, 15.63], [0.15, 7.38, 15.94], [-2.4, 3.66, 16.41], [-2.02, 6.68, 17.22], [-0.15, 9.38, 17.7], [-0.0, 7.33, 18.01], [-2.28, 3.41, 18.09], [-5.25, 5.77, 18.26], [-2.62, 10.19, 18.41], [2.02, 8.19, 18.55], [-5.37, 4.14, 18.73], [3.22, 6.63, 18.81], [-3.07, 4.58, 19.12], [-1.2, 7.28, 19.59], [-0.82, 10.3, 20.4], [3.03, 6.64, 20.9], [-3.27, 4.57, 21.2], [-1.03, 7.1, 21.26], [-2.01, 3.01, 21.45], [0.62, 7.5, 21.69], [-3.3, 11.73, 21.69], [2.32, 7.83, 21.97], [-1.92, 10.35, 22.12], [-1.98, 8.27, 22.16], [-4.47, 4.49, 22.78], [2.51, 7.65, 23.69], [-2.32, 10.08, 24.15], [-2.17, 8.1, 24.22], [-4.17, 4.52, 24.49], [-0.68, 6.86, 24.45], [-2.65, 5.27, 24.63], [0.39, 9.4, 25.09], [-2.91, 11.39, 25.19], [1.07, 7.55, 25.04], [-5.37, 5.5, 25.33], [-3.23, 10.94, 26.72], [-2.42, 6.67, 46.69], [-4.24, 7.86, 46.74], [-3.16, 11.03, 45.69], [1.23, 2.26, 45.79], [-3.21, 7.51, 46.2], [-2.89, 8.03, 45.07], [-0.53, 1.55, 44.72], [-5.02, 9.51, 44.67], [-0.94, 6.51, 44.55], [0.6, 2.06, 44.74], [-2.47, 11.12, 44.67], [-5.8, 5.3, 44.65], [1.41, 5.3, 44.95], [1.98, 5.93, 44.03], [-2.89, 10.59, 43.59], [1.13, 2.4, 43.62], [-1.22, 4.13, 43.5], [-3.03, 5.31, 43.47], [3.05, 5.54, 43.55], [1.45, 6.98, 43.59], [-0.85, 8.73, 43.18], [-4.87, 7.42, 42.94], [-2.39, 4.31, 43.09], [-2.91, 3.49, 42.32], [-4.89, 9.35, 41.96], [-5.29, 4.96, 42.06], [-0.95, 1.72, 42.09], [-0.98, 8.21, 42.06], [-4.97, 8.1, 41.89], [-1.09, 6.96, 41.97], [-7.55, 6.36, 41.74], [-3.7, 11.96, 40.98], [-0.99, 8.91, 41.03], [-5.19, 7.55, 40.8], [1.03, 3.0, 40.78], [-0.68, 4.32, 40.66], [-3.05, 10.99, 40.52], [3.57, 5.69, 40.72], [1.38, 7.45, 40.39], [-3.2, 5.66, 40.37], [0.48, 4.02, 40.32], [1.1, 4.73, 39.49], [-4.95, 4.92, 39.31], [-0.93, 6.55, 39.29], [-5.16, 9.75, 39.29], [-3.8, 5.42, 39.29], [1.94, 7.68, 39.29], [-1.33, 1.76, 39.27], [-2.95, 8.35, 39.09], [-2.35, 9.07, 38.25], [1.35, 7.43, 38.21], [-3.24, 5.65, 38.18], [-5.38, 7.49, 37.82], [1.16, 1.95, 38.21], [-1.13, 8.95, 38.04], [-2.96, 9.93, 37.6], [3.4, 5.51, 37.74], [-0.97, 4.25, 37.56], [-6.61, 7.53, 37.59], [-7.17, 6.76, 36.76], [-0.31, 6.03, 36.57], [-1.02, 1.74, 36.56], [-5.26, 4.94, 36.57], [3.15, 5.02, 36.62], [-0.76, 4.87, 36.5], [-5.79, 10.28, 36.56], [-3.35, 3.12, 36.37], [0.52, 8.76, 35.55], [3.37, 5.64, 35.55], [-1.01, 4.36, 35.37], [-3.14, 6.36, 35.53], [-4.98, 7.36, 35.07], [1.22, 7.93, 34.94], [-0.71, 8.81, 35.32], [-2.86, 10.66, 34.95], [1.04, 2.46, 34.92], [-3.75, 7.22, 34.87], [-3.14, 7.94, 34.04], [-0.71, 1.71, 33.86], [-5.16, 9.76, 33.84], [-0.93, 6.55, 33.84], [0.44, 2.21, 33.84], [-2.29, 10.88, 33.84], [-5.57, 4.97, 33.83], [1.29, 5.14, 33.64], [1.89, 5.86, 32.8], [-2.89, 10.64, 32.76], [1.0, 2.44, 32.75], [-1.15, 4.2, 32.39], [-3.0, 5.27, 32.67], [3.06, 5.59, 32.48], [1.32, 6.86, 32.31], [-0.95, 8.71, 32.31], [-5.05, 7.49, 31.98], [-2.37, 4.31, 32.2], [-2.98, 3.45, 31.52], [-5.14, 9.46, 31.09], [-5.23, 4.91, 31.2], [-1.07, 1.75, 31.07], [-1.04, 8.15, 31.2], [-5.15, 8.2, 30.97], [-1.16, 6.9, 31.15], [-7.52, 6.46, 30.91], [-3.63, 12.08, 30.12], [-1.02, 8.81, 30.15], [-5.25, 7.7, 29.83], [0.9, 2.74, 29.28], [-0.8, 4.04, 29.55], [-3.09, 11.0, 29.84], [3.73, 5.96, 29.6], [1.66, 7.88, 29.07], [-3.29, 5.63, 29.65], [0.38, 3.86, 29.19], [1.05, 4.83, 28.74], [-5.0, 4.79, 28.62], [-1.08, 6.52, 28.54], [-5.08, 10.03, 28.47], [-3.89, 5.31, 28.57], [1.85, 7.88, 27.83], [-1.51, 1.75, 27.31], [-3.06, 8.37, 28.23], [-3.3, 8.16, 27.03], [0.85, 7.54, 27.11], [-3.3, 5.54, 27.5], [-2.37, 7.8, 26.28], [-4.48, 8.31, 26.6]], "relaxed_positions_A": [[3.03, 5.71, 7.02], [0.9, 4.73, 8.41], [1.15, 2.75, 8.83], [2.86, 5.23, 8.5], [-6.79, 7.35, 8.46], [-1.8, 5.16, 9.06], [-5.51, 9.8, 8.78], [-0.27, 5.83, 9.16], [-4.27, 8.54, 9.38], [-4.04, 6.63, 9.53], [-0.4, 2.64, 9.98], [0.05, 5.94, 10.86], [-4.5, 8.53, 11.44], [-4.51, 6.42, 11.54], [-0.27, 2.53, 11.73], [3.25, 4.93, 11.92], [1.44, 2.94, 11.9], [-2.33, 7.39, 12.3], [-5.39, 9.72, 12.37], [-1.15, 5.78, 12.44], [-0.96, 3.75, 12.77], [-5.63, 6.46, 13.23], [-5.25, 9.47, 14.04], [-1.35, 5.76, 14.51], [-3.22, 10.13, 14.82], [0.94, 6.2, 14.91], [-0.0, 2.15, 15.08], [-3.83, 6.57, 15.23], [0.82, 4.57, 15.37], [-0.13, 0.52, 15.55], [2.02, 3.01, 15.63], [-6.3, 7.38, 15.94], [-4.43, 10.08, 16.41], [-0.0, 0.26, 17.22], [1.87, 2.96, 17.7], [-6.45, 7.33, 18.01], [-4.3, 9.82, 18.09], [1.2, 5.77, 18.26], [-0.6, 3.77, 18.41], [-4.43, 8.19, 18.55], [1.08, 4.14, 18.73], [-3.22, 6.63, 18.81], [-5.09, 11.0, 19.12], [-7.65, 7.28, 19.59], [1.2, 3.89, 20.4], [-3.49, 6.58, 20.84], [-5.3, 10.99, 21.18], [-7.54, 6.98, 21.26], [-4.27, 9.3, 21.35], [-5.9, 7.23, 21.73], [-1.21, 5.49, 21.71], [-4.21, 7.75, 21.9], [-0.01, 3.9, 21.99], [0.14, 1.79, 22.23], [1.88, 4.52, 22.69], [-4.05, 7.62, 23.64], [-0.45, 3.76, 24.05], [0.02, 1.84, 24.28], [2.19, 4.34, 24.36], [-7.51, 6.7, 24.88], [-4.67, 11.12, 24.59], [-6.56, 9.13, 24.9], [-0.84, 5.17, 25.01], [-5.57, 7.44, 24.89], [1.26, 5.48, 25.24], [-0.87, 4.91, 26.6], [-3.42, 5.71, 7.02], [-5.55, 4.73, 8.41], [-0.87, 9.17, 8.83], [-3.59, 5.23, 8.5], [-0.34, 7.35, 8.46], [-3.82, 11.57, 9.06], [-3.49, 3.38, 8.78], [-6.72, 5.83, 9.16], [-2.25, 2.13, 9.38], [2.41, 6.63, 9.53], [-2.42, 9.06, 9.98], [-6.4, 5.94, 10.86], [-2.48, 2.12, 11.44], [1.94, 6.42, 11.54], [-2.29, 8.94, 11.73], [-3.2, 4.93, 11.92], [-0.58, 9.36, 11.9], [-0.31, 0.97, 12.3], [-3.37, 3.3, 12.37], [-7.6, 5.78, 12.44], [-2.98, 10.16, 12.77], [0.82, 6.46, 13.23], [-3.22, 3.06, 14.04], [-3.38, 12.17, 14.51], [-1.2, 3.71, 14.82], [-5.5, 6.2, 14.91], [-2.02, 8.56, 15.08], [2.62, 6.57, 15.23], [-5.63, 4.57, 15.37], [-2.15, 6.93, 15.55], [0.0, 9.42, 15.63], [0.15, 7.38, 15.94], [-2.4, 3.66, 16.41], [-2.02, 6.68, 17.22], [-0.15, 9.38, 17.7], [0.0, 7.33, 18.01], [-2.28, 3.41, 18.09], [-5.25, 5.77, 18.26], [-2.62, 10.19, 18.41], [2.02, 8.19, 18.55], [-5.37, 4.14, 18.73], [3.22, 6.63, 18.81], [-3.07, 4.58, 19.12], [-1.2, 7.28, 19.59], [-0.82, 10.3, 20.4], [3.02, 6.64, 20.89], [-3.27, 4.56, 21.19], [-1.03, 7.11, 21.26], [-2.0, 3.02, 21.44], [0.62, 7.52, 21.71], [-3.31, 11.74, 21.7], [2.33, 7.83, 21.97], [-1.92, 10.35, 22.11], [-1.99, 8.27, 22.16], [-4.47, 4.49, 22.78], [2.52, 7.65, 23.69], [-2.33, 10.08, 24.15], [-2.16, 8.11, 24.22], [-4.17, 4.52, 24.48], [-0.69, 6.86, 24.44], [-2.64, 5.25, 24.64], [0.37, 9.39, 25.07], [-2.91, 11.38, 25.21], [1.07, 7.55, 25.0], [-5.38, 5.51, 25.31], [-3.21, 10.93, 26.74], [-2.44, 6.68, 46.62], [-4.25, 7.87, 46.68], [-3.18, 11.04, 45.63], [1.21, 2.27, 45.72], [-3.22, 7.52, 46.14], [-2.91, 8.04, 45.0], [-0.54, 1.56, 44.65], [-5.04, 9.53, 44.6], [-0.96, 6.52, 44.48], [0.58, 2.07, 44.67], [-2.48, 11.13, 44.61], [-5.82, 5.31, 44.58], [1.39, 5.31, 44.88], [1.97, 5.94, 43.96], [-2.91, 10.6, 43.52], [1.12, 2.41, 43.56], [-1.24, 4.14, 43.43], [-3.04, 5.33, 43.41], [3.03, 5.55, 43.49], [1.43, 7.0, 43.52], [-0.87, 8.74, 43.11], [-4.89, 7.43, 42.88], [-2.41, 4.32, 43.03], [-2.93, 3.5, 42.25], [-4.9, 9.37, 41.89], [-5.31, 4.97, 41.99], [-0.97, 1.73, 42.03], [-0.99, 8.23, 41.99], [-4.99, 8.11, 41.83], [-1.11, 6.97, 41.9], [-7.57, 6.38, 41.67], [-3.72, 11.97, 40.92], [-1.0, 8.92, 40.97], [-5.2, 7.56, 40.74], [1.01, 3.01, 40.72], [-0.7, 4.33, 40.59], [-3.07, 11.0, 40.45], [3.55, 5.7, 40.65], [1.36, 7.46, 40.33], [-3.22, 5.68, 40.3], [0.46, 4.03, 40.25], [1.08, 4.74, 39.42], [-4.97, 4.93, 39.24], [-0.94, 6.56, 39.22], [-5.18, 9.76, 39.22], [-3.81, 5.43, 39.22], [1.93, 7.69, 39.22], [-1.35, 1.77, 39.21], [-2.96, 8.36, 39.02], [-2.36, 9.08, 38.18], [1.33, 7.44, 38.14], [-3.25, 5.66, 38.11], [-5.39, 7.5, 37.75], [1.15, 1.96, 38.14], [-1.14, 8.96, 37.98], [-2.98, 9.94, 37.54], [3.39, 5.53, 37.67], [-0.98, 4.26, 37.5], [-6.62, 7.54, 37.52], [-7.19, 6.77, 36.7], [-0.32, 6.04, 36.51], [-1.04, 1.75, 36.5], [-5.28, 4.95, 36.5], [3.13, 5.03, 36.55], [-0.78, 4.88, 36.43], [-5.81, 10.29, 36.49], [-3.36, 3.13, 36.31], [0.5, 8.78, 35.48], [3.36, 5.65, 35.49], [-1.03, 4.37, 35.31], [-3.16, 6.37, 35.46], [-4.99, 7.37, 35.0], [1.2, 7.94, 34.87], [-0.73, 8.82, 35.25], [-2.88, 10.67, 34.88], [1.02, 2.47, 34.85], [-3.77, 7.23, 34.8], [-3.15, 7.95, 33.97], [-0.73, 1.72, 33.8], [-5.18, 9.77, 33.77], [-0.94, 6.56, 33.77], [0.42, 2.22, 33.77], [-2.31, 10.89, 33.78], [-5.58, 4.98, 33.76], [1.27, 5.15, 33.58], [1.87, 5.87, 32.74], [-2.9, 10.65, 32.69], [0.99, 2.46, 32.68], [-1.18, 4.21, 32.38], [-3.03, 5.31, 32.63], [3.04, 5.6, 32.4], [1.31, 6.87, 32.24], [-0.97, 8.74, 32.29], [-5.08, 7.51, 31.95], [-2.4, 4.33, 32.17], [-3.01, 3.46, 31.5], [-5.17, 9.48, 31.04], [-5.25, 4.94, 31.13], [-1.08, 1.78, 31.01], [-1.06, 8.18, 31.18], [-5.18, 8.22, 30.93], [-1.18, 6.93, 31.11], [-7.53, 6.48, 30.87], [-3.65, 12.1, 30.07], [-1.04, 8.86, 30.13], [-5.28, 7.7, 29.8], [0.89, 2.78, 29.32], [-0.81, 4.1, 29.56], [-3.11, 11.02, 29.79], [3.71, 5.99, 29.55], [1.59, 7.9, 29.09], [-3.28, 5.64, 29.63], [0.37, 3.91, 29.21], [1.05, 4.87, 28.75], [-4.99, 4.79, 28.59], [-1.07, 6.58, 28.49], [-5.1, 10.06, 28.41], [-3.87, 5.32, 28.54], [1.85, 7.89, 27.86], [-1.49, 1.77, 27.4], [-3.09, 8.38, 28.24], [-3.3, 8.17, 27.03], [0.88, 7.55, 27.08], [-3.3, 5.57, 27.47], [-2.36, 7.82, 26.3], [-4.47, 8.33, 26.58]], "largest_force_eV_per_A": 0.104}, "notes_on_the_results": {"warnings": ["The joined cell has rearranged, moving an atom of O in SrN₂O₆ by 2.2 Å, and another search could end elsewhere.", "Alone, the slab of SrN₂O₆ has rearranged, moving an atom of O by 1.4 Å, much as in the joined cell. Its bare levels are that slab's, and the work is measured against it.", "In the joined cell, through much of the slab of SrN₂O₆, some distances between neighbours have changed by about 0.3 Å beyond any strain, so it may no longer have the structure that is named."]}, "run_times": ["structure search with the learned potential PET-MAD and D3 (258 atoms): 1,030 s on 16 vCPUs (AMD EPYC).", "r²SCAN+rVV10 potentials and edges of a bulk crystal in our DFT code, 2 runs (11 to 36 atoms): 6 s each on 16 vCPUs (AMD EPYC).", "HSE06 band edges of a bulk crystal in our DFT code (11 atoms): 8 s on 16 vCPUs (AMD EPYC).", "HSE06 band edges of a bulk crystal in our DFT code (36 atoms): 16 s on 60 vCPUs (AMD EPYC).", "r²SCAN+rVV10 relaxation of a slab in our DFT code, 3 runs (126 to 258 atoms): 76 to 1,007 s each on 16 vCPUs (AMD EPYC, Intel Xeon).", "r²SCAN+rVV10 single point of a slab in our DFT code, 3 runs (126 to 258 atoms): 77 to 213 s each on 16 vCPUs (AMD EPYC, Intel Xeon)."]}